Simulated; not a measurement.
{"series": "Adsorption of H2O on NHx-ended nitrides", "what_changes": "the nitride", "about": "These values are gathered from the members' own records, and the series may have further members that aren't given here. A pair of members is compared in the methods that have both. The methods disagree on it if two put it in opposite orders, each by more than any stated margin, and it's otherwise too close to tell if one is within that margin. Signs are counted likewise. A percentage is null where the mean size is within the margin. Agreement between methods doesn't show that they're right.", "quantities": [{"quantity": "adsorption energy, in eV", "methods_and_checks": ["Plane-wave PAW DFT, with one adsorbate in a periodic slab's cell. A learned potential proposed the poses, r²SCAN+rVV10 relaxed the best, and the other functionals took its lowest structure, which they relaxed again on metals and left as it was elsewhere, so another form may be lower in them. Each value is for the lowest structure found in which the adsorbate stays whole, counted from the clean slab and the free adsorbate, and is negative for binding. A member that reacted in every start, or in effect in its lowest structure, is missing. Reactions weren't searched for and no barrier was calculated, so a member with no remark on a lower product may be only metastable too. Members can also differ in their cell, as each one's coverage shows, and unlike surfaces in their slab's thickness and in how fully they're ended."], "members": [{"member": "AlN(0001), with NH₂ on three in four of the top Al atoms and NH₃ on the rest", "note": "1.0 per nm²; hydrogen-bonded; its class is unchecked against measurements", "r²SCAN+rVV10": -0.36, "rev-vdW-DF2": -0.31, "RPBE-D3": -0.32, "HSE06-D3": -0.33, "ωB97M-V": -0.32}, {"member": "β-Si₃N₄(0001) with 6.0 NH₂ and 6.0 NH per nm²", "note": "0.7 per nm²; hydrogen-bonded; its class is unchecked against measurements", "r²SCAN+rVV10": -0.57, "rev-vdW-DF2": -0.47, "RPBE-D3": -0.55, "HSE06-D3": -0.51, "ωB97M-V": -0.5}, {"member": "TiN(111), with a full layer of NH in the places of the next N", "note": "1.1 per nm²; hydrogen-bonded; its class is unchecked against measurements", "r²SCAN+rVV10": -0.33, "rev-vdW-DF2": -0.26, "vdW-DF2": -0.24}, {"member": "GaN(0001), with NH₂ on three in four of the top Ga atoms and NH₃ on the rest", "note": "1.0 per nm²; hydrogen-bonded; its class is unchecked against measurements", "r²SCAN+rVV10": -0.37, "rev-vdW-DF2": -0.31, "RPBE-D3": -0.31, "HSE06-D3": -0.34, "ωB97M-V": -0.32}, {"member": "θ-TaN(0001), with a full layer of NH in the places of the next N", "note": "1.1 per nm²; hydrogen-bonded; its class is unchecked against measurements", "r²SCAN+rVV10": -0.32, "rev-vdW-DF2": -0.24, "vdW-DF2": -0.23}], "agreement": {"margin": 0.05, "all methods": {"on_each_member's_sign": {"agree": 5, "disagree": 0}, "on_each_pair's_order": {"agree": 4, "disagree": 0, "too_close_to_tell": 6}}, "rev-vdW-DF2 against r²SCAN+rVV10": {"on_each_member's_sign": {"agree": 5, "disagree": 0}, "on_each_pair's_order": {"agree": 4, "disagree": 0, "too_close_to_tell": 6}, "mean_difference": 0.072, "mean_absolute_difference_as_percent_of_the_mean_size": 18.5, "mean_absolute_difference_in_changes_between_members_as_percent_of_their_mean_size": 22.2}, "RPBE-D3 against r²SCAN+rVV10": {"on_each_member's_sign": {"agree": 3, "disagree": 0}, "on_each_pair's_order": {"agree": 2, "disagree": 0, "too_close_to_tell": 1}, "mean_difference": 0.04, "mean_absolute_difference_as_percent_of_the_mean_size": 9.2, "mean_absolute_difference_in_changes_between_members_as_percent_of_their_mean_size": 19.0}, "HSE06-D3 against r²SCAN+rVV10": {"on_each_member's_sign": {"agree": 3, "disagree": 0}, "on_each_pair's_order": {"agree": 2, "disagree": 0, "too_close_to_tell": 1}, "mean_difference": 0.04, "mean_absolute_difference_as_percent_of_the_mean_size": 9.2, "mean_absolute_difference_in_changes_between_members_as_percent_of_their_mean_size": 14.3}, "ωB97M-V against r²SCAN+rVV10": {"on_each_member's_sign": {"agree": 3, "disagree": 0}, "on_each_pair's_order": {"agree": 2, "disagree": 0, "too_close_to_tell": 1}, "mean_difference": 0.0533, "mean_absolute_difference_as_percent_of_the_mean_size": 12.3, "mean_absolute_difference_in_changes_between_members_as_percent_of_their_mean_size": 14.3}, "vdW-DF2 against r²SCAN+rVV10": {"on_each_member's_sign": {"agree": 2, "disagree": 0}, "on_each_pair's_order": {"agree": 0, "disagree": 0, "too_close_to_tell": 1}, "mean_difference": 0.09, "mean_absolute_difference_as_percent_of_the_mean_size": 27.7, "mean_absolute_difference_in_changes_between_members_as_percent_of_their_mean_size": null}}}]}